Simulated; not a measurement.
{"formula": "Ca3PBr3", "space_group": "I4_132", "property": "Bader charges", "method": {"name": "r²SCAN+rVV10, with Bader's analysis of the density", "program": "our DFT code", "known_error": "In our tests on over 100 crystals, our DFT code's and VASP's mean charges of an element differed by 0.01 e in the median, and by about 0.3 e at most, in perchlorates, where our DFT code's match a calculation with all the electrons."}, "notes": ["A Bader charge is not an oxidation state: in a salt it's usually smaller, and in an alloy it also counts how the atoms share the space.", "Our own script averages the atoms' charges, and gives any maximum of the density on a bond between two like atoms of a non-metal or metalloid to those atoms.", "The remaining notes are on the crystal's structure and ground state.", "The gap in r²SCAN+rVV10 is typically 20 to 30% too narrow, by our tests."], "structure": {"cell": {"a": 11.709}, "sites": [["Ca", "24g", 0.125, 0.1159, 0.3659], ["P", "8a", 0.125, 0.125, 0.125], ["Br", "24h", 0.125, 0.3772, 0.8728]], "relaxed_in": "r²SCAN+rVV10", "starting_structure": "a guess, made by putting other elements into another crystal's structure, and relaxing or resizing it with learned potentials"}, "values": {"mean_charges_e": {"Ca": 1.49, "P": -2.03, "Br": -0.82}, "mean_basin_volumes_Å3": {"Ca": 13.9, "P": 37.8, "Br": 39.9}}, "ground_state": {"method": "r²SCAN+rVV10", "program": "our DFT code", "energy_above_hull_meV_per_atom": 0, "magnetic_order": "none"}, "notes_on_the_results": {"notes": ["The remaining notes are on the crystal's structure and ground state.", "An estimate puts this formula's other structure higher. It rests on a stored DFT result in ABINIT's r²SCAN, shifted by a fit to the scale of our DFT code's r²SCAN+rVV10. Only the shift depends on a structure that a learned potential relaxed."]}, "run_times": {"this_property": ["Our DFT code, r²SCAN+rVV10 single point with Bader charges (28 atoms, 4×4×4 k-mesh): 25 s on 16 vCPUs (Intel Xeon)."]}}